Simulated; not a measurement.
{"material": "R-3m Bi₂GeTe₄(0001) on P6₃/m Si₃N₄(10-10)", "family": "junctions of semiconductors and insulators", "design": {"substrate": "Si3N4", "film": "Bi2GeTe4", "fit": 1}, "method": "One abrupt interface between two stoichiometric slabs in vacuum, at 0 K, with the film strained to the substrate. Indices are on the axes of each space group's standard setting. Each crystal was relaxed beforehand in r²SCAN+rVV10 in VASP. The learned potential PET-MAD ranked its faces and endings, and with D3 chose the arrangement, and but for magnetic metals and some other magnets set the film's thinning and inner displacements and each slab's far face, which DFT holds as they are. r²SCAN+rVV10 in our DFT code (PAW, 480 eV, dipole correction) relaxed up to 6 Å on each side of the interface, and the same atoms of each slab alone, for up to three pairs of endings. The values are those of the pair with the highest work of separation less the cost of its two cuts, which is the potential's less what the bare slabs gain in DFT. Band edges are those of the unstrained bulk crystals in HSE06, plus any spin–orbit shift, lined up by the atoms' potentials in each slab's middle, and followed to the interface along any field there. The spin–orbit shifts of Bi₂GeTe₄ are HSE06's own, on that build. They're how far the whole zone's edges move, against the mean potential, when the coupling is turned on.", "check_against_measurements": {"summary": "The valence offsets were compared with published measurements on 103 pairs, whatever face was measured, and the conduction offsets on 40, many of them derived from measured gaps. They were 0.91 and 0.93 eV off (root mean square). Half of the valence offsets were within 0.38 eV, but 19 missed by over 1 eV, and the worst by 3.9 eV. Sorted afterwards, those with a face that is said to be made neutral by a partly filled plane, or with a warning of a field, did no better than predicting no change, and those with a gap of over 6 eV were about 1.2 eV off. The work and the dipole are unchecked. About a fifth of the library was added after this comparison: most of its magnets, ordered alloys and semimetals, every crystal of over 24 atoms, and those with Pr, Nd or a noble gas.", "properties": {"valence offset": {"bar": "missed, with a mean error in a change of 0.92 eV, against a bar of 0.35 and 1.76 for predicting no change", "least_change_taken_as_resolved": "0.95 eV"}, "conduction offset": {"bar": "missed, with a mean error in a change of 0.70 eV, against a bar of 0.35 and 1.42 for predicting no change", "least_change_taken_as_resolved": "0.95 eV"}}}, "known_limit": "Our DFT code often warns that a k-mesh, which is shifted off Γ, lacks the crystal's symmetry. For 107 bulk crystals with that warning, the HSE06 gaps were within 0.1 eV of VASP's. Its effect on the slabs is untested.", "warnings": ["Nothing tests how far the two crystals would react in time, or whether this interface could be grown. Other faces, endings or oxygen contents can give very different values."], "caution": "Some of these results are doubtful; see the notes after them.", "substrate": {"formula": "Si3N4", "space_group": "P6_3/m", "lattice_lengths_A": [7.597, 7.597, 2.903], "face": "(10-10)", "cells_in_the_ending": 1, "outer_planes_before_relaxing": "Si, N₃ at 0.6 Å, Si at 1.1 Å, Si at 1.5 Å", "on_the_relaxed_bare_face": "each element's outermost atom lies at a depth of 0.0 Å for N and 0.1 Å for Si", "hse06_gap_eV": 5.78, "r2scan_rvv10_gap_without_spin_orbit_coupling_eV": 4.97, "spin_orbit_coupling_included": false, "bare_ionisation_energy_eV": 7.37, "bare_electron_affinity_eV": 1.59}, "film": {"formula": "Bi2GeTe4", "space_group": "R-3m", "lattice_lengths_A": [4.333, 4.333, 42.277], "face": "(0001)", "cells_in_the_ending": 1, "outer_planes_before_relaxing": "Te, Bi at 1.7 Å", "on_the_relaxed_bare_face": "each element's outermost atom lies at a depth of 0.0 Å for Te, 1.7 Å for Bi and 5.4 Å for Ge", "note": "The lattice lengths are the unstrained crystal's, and the bare levels the strained film's.", "hse06_gap_eV": 0.11, "r2scan_rvv10_gap_without_spin_orbit_coupling_eV": 0.88, "spin_orbit_coupling_included": true, "bare_ionisation_energy_eV": 5.17, "bare_electron_affinity_eV": 5.06}, "fit": "4 cells of Bi₂GeTe₄(0001) on 3 of Si₃N₄(10-10), with [10-10] along [1-210], in 66.2 Å² and 182 atoms; the film is strained by +1.2% and +0.5% in the plane and −0.3% along its normal", "values": {"valence_offset_eV": 1.35, "conduction_offset_eV": -4.33, "work_of_separation_J_per_m2": 0.67, "shortest_distance_across_A": 2.15, "interface_dipole_eV": -0.85, "alignment": "straddling (type I), with the lower conduction edge in Bi₂GeTe₄ and the higher valence edge in Bi₂GeTe₄"}, "standard_errors": {}, "definitions": {"valence_offset_eV": "The film's valence edge less the substrate's.", "conduction_offset_eV": "The film's conduction edge less the substrate's.", "work_of_separation_J_per_m2": "The energy to part the interface into two relaxed slabs, with the film still strained.", "shortest_distance_across_A": "The shortest distance between an atom of the substrate and one of the film.", "interface_dipole_eV": "How far joining raises the film's levels against the substrate's, from where a common vacuum level puts them."}, "search": ["the learned potential PET-MAD, with D3's dispersion, relaxed 32 placings, and has a work of separation of 0.65 J/m² for this one", "Si₃N₄ ends, before relaxing and in one cell of its face, in Si, N₃ at 0.6 Å, Si at 1.1 Å, Si at 1.5 Å", "Bi₂GeTe₄ ends, before relaxing and in one cell of its face, in Te, Bi at 1.7 Å"], "other_endings": [], "bonding": "shortest distance across 2.15 Å (Te–N, the film's atom first); contacts within 1.17 times their covalent radii and 0.7 Å of both atoms' shortest: Te–N 1.5 per nm² at 2.15 Å, Te–Si 3.0 per nm² at 2.59 Å", "structure": {"cell_A": [[0.0, 7.597, 0.0], [-8.708, 0.0, 0.0], [0.0, 0.0, 60.48]], "symbols": "Si N N N Si Si N N Si Si N N N Si Si N N N Si Si N N Si Si N N N Si Si N N N Si Si N N Si Si N N N Si Si N N N Si Si N N Si Si N N N Si Si N N N Si Si N N Si Si N N N Si Si N N N Si Si N N Si Si N N N Si Si N N N Si Si N N Si Si N N N Si Si N N N Si Si N N Si Si N N N Si Si N N N Si Si N N Si Si N N N Si Te Bi Te Ge Te Bi Te Te Bi Te Ge Te Bi Te Te Bi Te Ge Te Bi Te Te Bi Te Ge Te Bi Te Te Bi Te Ge Te Bi Te Te Bi Te Ge Te Bi Te Te Bi Te Ge Te Bi Te Te Bi Te Ge Te Bi Te", "substrate_atoms": 126, "positions_from_the_learned_potential_A": [[-5.08, 7.37, 7.82], [-3.63, 3.79, 7.65], [-3.63, 6.57, 7.76], [-5.08, 1.39, 7.95], [-3.63, 2.33, 8.35], [-3.63, 5.01, 8.72], [-5.08, 5.27, 9.67], [-3.63, 2.35, 10.11], [-5.08, 2.41, 11.05], [-5.08, 5.4, 11.41], [-3.63, 6.23, 11.85], [-5.08, 1.01, 12.07], [-5.08, 3.8, 12.07], [-3.63, 0.22, 12.56], [-5.08, 3.58, 13.8], [-3.63, 7.6, 14.28], [-3.63, 2.78, 14.3], [-5.08, 5.17, 14.5], [-3.63, 6.0, 14.95], [-3.63, 1.38, 15.32], [-5.08, 1.41, 16.27], [-3.63, 6.19, 16.67], [-5.08, 6.22, 17.62], [-5.08, 1.59, 17.99], [-3.63, 2.43, 18.44], [-5.08, 4.82, 18.64], [-5.08, 0.0, 18.66], [-3.63, 4.01, 19.14], [-5.08, 7.38, 20.38], [-3.63, 3.8, 20.86], [-3.63, 6.58, 20.87], [-5.08, 1.37, 21.08], [-3.62, 2.2, 21.52], [-3.63, 5.18, 21.89], [-5.08, 5.24, 22.84], [-3.61, 2.36, 23.25], [-5.06, 2.53, 24.2], [-5.06, 5.26, 24.59], [-3.62, 6.18, 25.02], [-5.07, 0.99, 25.09], [-5.06, 3.77, 25.27], [-3.65, 0.16, 25.59], [-2.18, 7.37, 7.82], [-0.72, 3.79, 7.65], [-0.73, 6.57, 7.76], [-2.18, 1.39, 7.95], [-0.73, 2.33, 8.35], [-0.73, 5.01, 8.72], [-2.18, 5.27, 9.67], [-0.73, 2.35, 10.11], [-2.18, 2.41, 11.05], [-2.18, 5.4, 11.41], [-0.73, 6.23, 11.85], [-2.18, 1.01, 12.07], [-2.18, 3.8, 12.07], [-0.73, 0.22, 12.56], [-2.18, 3.58, 13.8], [-0.73, 7.6, 14.28], [-0.73, 2.78, 14.3], [-2.18, 5.17, 14.5], [-0.73, 6.0, 14.95], [-0.73, 1.38, 15.32], [-2.18, 1.41, 16.27], [-0.73, 6.19, 16.67], [-2.18, 6.22, 17.62], [-2.18, 1.59, 17.99], [-0.73, 2.43, 18.44], [-2.18, 4.82, 18.64], [-2.18, 0.0, 18.66], [-0.73, 4.01, 19.14], [-2.18, 7.38, 20.38], [-0.72, 3.8, 20.86], [-0.73, 6.58, 20.87], [-2.18, 1.37, 21.07], [-0.73, 2.2, 21.52], [-0.72, 5.18, 21.89], [-2.18, 5.22, 22.84], [-0.74, 2.36, 23.24], [-2.18, 2.44, 24.21], [-2.18, 5.32, 24.57], [-0.73, 6.18, 25.02], [-2.18, 0.99, 25.26], [-2.18, 3.78, 25.23], [-0.7, 0.17, 25.59], [-7.98, 7.37, 7.82], [-6.53, 3.79, 7.65], [-6.53, 6.57, 7.76], [-7.98, 1.39, 7.95], [-6.53, 2.33, 8.35], [-6.53, 5.01, 8.72], [-7.98, 5.27, 9.67], [-6.53, 2.35, 10.11], [-7.98, 2.41, 11.05], [-7.98, 5.4, 11.41], [-6.53, 6.23, 11.85], [-7.98, 1.01, 12.07], [-7.98, 3.8, 12.07], [-6.53, 0.22, 12.56], [-7.98, 3.58, 13.8], [-6.53, 7.6, 14.28], [-6.53, 2.78, 14.3], [-7.98, 5.17, 14.5], [-6.53, 6.0, 14.95], [-6.53, 1.38, 15.32], [-7.98, 1.41, 16.27], [-6.53, 6.19, 16.67], [-7.98, 6.22, 17.62], [-7.98, 1.59, 17.99], [-6.53, 2.43, 18.44], [-7.98, 4.82, 18.64], [-7.98, 0.0, 18.66], [-6.53, 4.01, 19.14], [-7.98, 7.38, 20.38], [-6.53, 3.8, 20.86], [-6.53, 6.58, 20.88], [-7.98, 1.37, 21.08], [-6.53, 2.2, 21.52], [-6.53, 5.18, 21.9], [-7.98, 5.24, 22.84], [-6.53, 2.34, 23.25], [-8.0, 2.53, 24.2], [-8.0, 5.26, 24.6], [-6.53, 6.17, 25.02], [-7.99, 0.99, 25.08], [-8.0, 3.77, 25.28], [-6.53, 0.22, 25.04], [-4.34, 2.34, 52.83], [-8.69, 7.41, 51.11], [-2.16, 1.08, 49.02], [-4.34, 2.36, 47.38], [-8.7, 7.43, 45.74], [-2.16, 1.1, 43.65], [-4.34, 2.37, 41.92], [-4.34, 7.42, 38.79], [-2.16, 1.09, 37.06], [-4.34, 2.36, 34.97], [-2.16, 3.63, 33.33], [-2.16, 1.02, 31.7], [-4.32, 2.6, 29.49], [-2.16, 3.7, 27.46], [-8.69, 2.34, 52.83], [-4.34, 7.41, 51.11], [-6.52, 1.08, 49.02], [-8.7, 2.36, 47.38], [-4.34, 7.43, 45.74], [-6.52, 1.1, 43.65], [-8.7, 2.37, 41.92], [-8.7, 7.42, 38.79], [-6.52, 1.09, 37.06], [-8.7, 2.36, 34.97], [-6.52, 3.63, 33.33], [-6.52, 1.1, 31.58], [-8.7, 2.6, 29.5], [-6.52, 3.6, 27.66], [-6.52, 6.13, 52.83], [-2.16, 3.61, 51.11], [-4.34, 4.88, 49.02], [-6.52, 6.16, 47.38], [-2.16, 3.63, 45.74], [-4.34, 4.9, 43.65], [-6.52, 6.17, 41.92], [-6.52, 3.62, 38.79], [-4.34, 4.89, 37.06], [-6.52, 6.16, 34.97], [-4.34, 7.43, 33.33], [-4.4, 4.95, 31.71], [-6.52, 5.92, 29.7], [-4.25, 7.51, 28.08], [-2.16, 6.13, 52.83], [-6.51, 3.61, 51.11], [-8.69, 4.88, 49.02], [-2.16, 6.16, 47.38], [-6.52, 3.63, 45.74], [-8.7, 4.9, 43.65], [-2.16, 6.17, 41.92], [-2.16, 3.62, 38.79], [-8.7, 4.89, 37.06], [-2.16, 6.16, 34.97], [-8.7, 7.43, 33.33], [-8.63, 4.95, 31.71], [-2.16, 6.03, 29.7], [-0.08, 7.52, 28.08]], "relaxed_positions_A": [[-5.08, 7.37, 7.82], [-3.63, 3.79, 7.65], [-3.63, 6.57, 7.76], [-5.08, 1.39, 7.95], [-3.63, 2.33, 8.35], [-3.63, 5.01, 8.72], [-5.08, 5.27, 9.67], [-3.63, 2.35, 10.11], [-5.08, 2.41, 11.05], [-5.08, 5.4, 11.41], [-3.63, 6.23, 11.85], [-5.08, 1.01, 12.07], [-5.08, 3.8, 12.07], [-3.63, 0.22, 12.56], [-5.08, 3.58, 13.8], [-3.63, 7.6, 14.28], [-3.63, 2.78, 14.3], [-5.08, 5.17, 14.5], [-3.63, 6.0, 14.95], [-3.63, 1.38, 15.32], [-5.08, 1.41, 16.27], [-3.63, 6.19, 16.67], [-5.08, 6.22, 17.62], [-5.08, 1.59, 17.99], [-3.63, 2.43, 18.44], [-5.08, 4.82, 18.64], [-5.08, 0.0, 18.66], [-3.63, 4.01, 19.14], [-5.08, 7.38, 20.38], [-3.63, 3.8, 20.86], [-3.63, 6.57, 20.87], [-5.08, 1.37, 21.07], [-3.62, 2.2, 21.53], [-3.63, 5.18, 21.89], [-5.08, 5.23, 22.85], [-3.61, 2.35, 23.26], [-5.06, 2.53, 24.22], [-5.06, 5.27, 24.6], [-3.62, 6.19, 25.03], [-5.07, 1.0, 25.13], [-5.06, 3.78, 25.29], [-3.65, 0.17, 25.63], [-2.18, 7.37, 7.82], [-0.72, 3.79, 7.65], [-0.73, 6.57, 7.76], [-2.18, 1.39, 7.95], [-0.73, 2.33, 8.35], [-0.73, 5.01, 8.72], [-2.18, 5.27, 9.67], [-0.73, 2.35, 10.11], [-2.18, 2.41, 11.05], [-2.18, 5.4, 11.41], [-0.73, 6.23, 11.85], [-2.18, 1.01, 12.07], [-2.18, 3.8, 12.07], [-0.73, 0.22, 12.56], [-2.18, 3.58, 13.8], [-0.73, 7.6, 14.28], [-0.73, 2.78, 14.3], [-2.18, 5.17, 14.5], [-0.73, 6.0, 14.95], [-0.73, 1.38, 15.32], [-2.18, 1.41, 16.27], [-0.73, 6.19, 16.67], [-2.18, 6.22, 17.62], [-2.18, 1.59, 17.99], [-0.73, 2.43, 18.44], [-2.18, 4.82, 18.64], [-2.18, 0.0, 18.66], [-0.73, 4.01, 19.14], [-2.18, 7.38, 20.38], [-0.72, 3.8, 20.86], [-0.73, 6.57, 20.87], [-2.18, 1.37, 21.07], [-0.73, 2.2, 21.53], [-0.72, 5.18, 21.89], [-2.18, 5.22, 22.84], [-0.74, 2.35, 23.26], [-2.18, 2.43, 24.22], [-2.18, 5.34, 24.56], [-0.73, 6.19, 25.03], [-2.18, 1.0, 25.31], [-2.18, 3.79, 25.23], [-0.7, 0.17, 25.63], [-7.98, 7.37, 7.82], [-6.53, 3.79, 7.65], [-6.53, 6.57, 7.76], [-7.98, 1.39, 7.95], [-6.53, 2.33, 8.35], [-6.53, 5.01, 8.72], [-7.98, 5.27, 9.67], [-6.53, 2.35, 10.11], [-7.98, 2.41, 11.05], [-7.98, 5.4, 11.41], [-6.53, 6.23, 11.85], [-7.98, 1.01, 12.07], [-7.98, 3.8, 12.07], [-6.53, 0.22, 12.56], [-7.98, 3.58, 13.8], [-6.53, 7.6, 14.28], [-6.53, 2.78, 14.3], [-7.98, 5.17, 14.5], [-6.53, 6.0, 14.95], [-6.53, 1.38, 15.32], [-7.98, 1.41, 16.27], [-6.53, 6.19, 16.67], [-7.98, 6.22, 17.62], [-7.98, 1.59, 17.99], [-6.53, 2.43, 18.44], [-7.98, 4.82, 18.64], [-7.98, 0.0, 18.66], [-6.53, 4.01, 19.14], [-7.98, 7.38, 20.38], [-6.53, 3.8, 20.86], [-6.53, 6.58, 20.87], [-7.98, 1.37, 21.07], [-6.53, 2.2, 21.53], [-6.53, 5.18, 21.9], [-7.98, 5.23, 22.85], [-6.53, 2.31, 23.27], [-8.0, 2.53, 24.22], [-8.0, 5.27, 24.6], [-6.53, 6.18, 25.01], [-8.0, 1.0, 25.12], [-8.01, 3.78, 25.29], [-6.53, 0.23, 25.02], [-4.35, 2.45, 52.91], [-8.7, 7.52, 51.19], [-2.17, 1.2, 49.09], [-4.35, 2.48, 47.46], [-8.7, 7.54, 45.81], [-2.17, 1.22, 43.73], [-4.35, 2.49, 42.0], [-4.35, 7.53, 38.86], [-2.17, 1.21, 37.13], [-4.35, 2.48, 35.05], [-2.17, 3.74, 33.4], [-2.17, 1.23, 31.81], [-4.25, 2.73, 29.56], [-2.16, 3.79, 27.38], [-8.7, 2.45, 52.91], [-4.34, 7.52, 51.19], [-6.52, 1.2, 49.09], [-8.7, 2.48, 47.46], [-4.35, 7.54, 45.81], [-6.52, 1.22, 43.73], [-8.7, 2.49, 42.0], [-8.7, 7.53, 38.86], [-6.53, 1.21, 37.13], [-8.7, 2.48, 35.05], [-6.52, 3.74, 33.4], [-6.53, 1.19, 31.77], [-8.78, 2.71, 29.58], [-6.52, 3.74, 27.76], [-6.52, 6.25, 52.91], [-2.17, 3.72, 51.19], [-4.35, 5.0, 49.09], [-6.52, 6.28, 47.46], [-2.17, 3.75, 45.81], [-4.35, 5.01, 43.73], [-6.53, 6.29, 42.0], [-6.53, 3.73, 38.86], [-4.35, 5.01, 37.13], [-6.53, 6.27, 35.05], [-4.35, 7.54, 33.4], [-4.39, 5.03, 31.76], [-6.52, 6.01, 29.8], [-4.23, 7.59, 28.15], [-2.17, 6.25, 52.91], [-6.52, 3.72, 51.19], [-8.7, 5.0, 49.09], [-2.17, 6.28, 47.46], [-6.53, 3.75, 45.81], [-8.7, 5.01, 43.73], [-2.17, 6.29, 42.0], [-2.17, 3.73, 38.86], [-8.7, 5.01, 37.13], [-2.17, 6.27, 35.05], [-8.7, 7.54, 33.4], [-8.66, 5.03, 31.76], [-2.17, 5.98, 29.75], [-0.11, 7.59, 28.15]], "largest_force_eV_per_A": 0.057}, "notes_on_the_results": {"warnings": ["The slab of Si₃N₄ carries a field, by which its levels are put 0.20 eV higher at the interface than in its middle. The values are less sure for that.", "Alone, the slab of Si₃N₄ has states deep in its gap, as a face that isn't fully reconstructed does. Its bare levels, the dipole and the work may therefore be far from a real surface's, and so may the line-up where the crystals hardly bond.", "Spin–orbit coupling may close or invert Bi₂GeTe₄'s gap, so its edges may be out by a few tenths of an eV.", "The comparison with measurements had no search of the whole zone, and took every spin–orbit shift from r²SCAN, so it doesn't test how the edges of Bi₂GeTe₄ are found here."]}, "run_times": ["structure search with the learned potential PET-MAD and D3 (182 atoms): 468 s on 16 vCPUs (AMD EPYC).", "r²SCAN+rVV10 potentials and edges of a bulk crystal in our DFT code, 2 runs (7 to 14 atoms): 7 s each on 16 vCPUs (AMD EPYC).", "HSE06 band edges of a bulk crystal in our DFT code, 2 runs (7 to 14 atoms): 12 to 14 s each on 16 vCPUs (AMD EPYC).", "r²SCAN+rVV10 relaxation of a slab in our DFT code, 3 runs (56 to 182 atoms): 108 to 771 s each on 16 vCPUs (AMD EPYC, Intel Xeon).", "r²SCAN+rVV10 single point of a slab in our DFT code, 3 runs (56 to 182 atoms): 86 to 689 s each on 16 vCPUs (AMD EPYC, Intel Xeon).", "HSE06 band edges of Si₃N₄, at listed points and over the zone, in our DFT code (14 atoms): 13 s on 16 vCPUs (Intel Xeon).", "HSE06 band edges of Bi₂GeTe₄, at listed points and over the zone, in our DFT code (7 atoms): 21 s on 16 vCPUs (Intel Xeon).", "HSE06 band edges of Bi₂GeTe₄ over the zone, without and with spin–orbit coupling, each started from r²SCAN, in our DFT code (7 atoms): 93 s on 16 vCPUs (Intel Xeon)."]}